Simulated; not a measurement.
{"formula": "Fr2CaH4", "space_group": "I4/mmm", "property": "phonon spectrum", "method": {"name": "harmonic phonons by finite displacements in r²SCAN", "program": "The DFT code for the forces and phonopy 4.13 for the interpolation, with our own scripts for the force constants and sums", "known_error": "In our tests of r²SCAN on insulators without moments, the highest optical frequency at Γ, without any longitudinal shift, was typically 1.3% from the measured one (91 crystals) and the entropy at 298 K 1.2% (62), with nine in ten within about 6 and 4%, but one soft polar mode was 30% too low."}, "notes": ["The force constants are from frozen waves at 10 distinct wavevectors, on a superlattice that is at least 13 Å across.", "The LO–TO splitting is from Born charges and ε∞ found by perturbation theory with r²SCAN.", "The optical frequencies at Γ are without the shift of the longitudinal modes.", "The sums over the modes are given whether or not the crystal survives to each temperature, and leave out anharmonicity and thermal expansion.", "An instability between the calculated wavevectors could be missed, as could a weak one to a uniform strain.", "The Debye temperature is that of a Debye spectrum with the same mean frequency, and can lie far from the usual one, which rests on the sound waves.", "The dispersion's lines are in the reciprocal axes of the conventional cell, and run from Γ up to the wave that doubles the primitive cell. A point with * is interpolated, which is least sure for the lowest branches, and can make a real mode imaginary. At ζ = 0 the longitudinal modes have their shift for that direction.", "Wavevectors q are in the reciprocal axes of the conventional cell.", "The vibrations are calculated without spin–orbit coupling, which can shift them with such heavy atoms.", "The remaining notes are on the crystal's structure and ground state.", "Nearly all the compounds of Fr from which the hull is built are copies of like elements' compounds, so a missing competing phase is likelier than usual.", "The gap in r²SCAN is typically 20 to 30% too narrow, by our tests."], "structure": {"cell": {"a": 4.63, "c": 15.835}, "sites": [["Fr", "4e", 0, 0, 0.3508], ["Ca", "2a", 0, 0, 0], ["H", "4c", 0, 0.5, 0], ["H", "4e", 0, 0, 0.1448]], "relaxed_in": "r²SCAN", "starting_structure": "a guess, made by putting other elements into another crystal's structure, with its cell estimated from like compounds, by learned potentials and a fit to DFT's volumes"}, "values": {"has_imaginary_modes": false, "highest_frequency_cm-1": 1189, "optical_frequencies_at_gamma_cm-1": [39, 39, 53, 113, 113, 121, 444, 444, 478, 478, 504, 504, 511, 621, 814, 908, 995, 995], "highest_longitudinal_frequency_at_gamma_cm-1": 1057, "frequencies_at_zone_boundary_cm-1": {"q = (0, 0, 1)": [17, 17, 34, 34, 39, 47, 113, 113, 127, 452, 452, 474, 474, 501, 501, 510, 714, 899, 958, 995, 995], "q = (1/2, 0, 1/2)": [38, 38, 39, 39, 44, 52, 126, 140, 176, 425, 516, 517, 525, 530, 538, 690, 712, 832, 864, 992, 1136], "q = (1/2, 1/2, 0)": [39, 40, 43, 44, 47, 50, 159, 187, 189, 383, 385, 406, 486, 495, 609, 611, 680, 809, 849, 1001, 1189]}, "dispersion_cm-1": {"(ζ, 0, 0)": {"ζ = 0": [0, 0, 0, 39, 39, 53, 113, 116, 121, 444, 467, 478, 478, 504, 511, 621, 722, 814, 908, 995, 1057], "ζ = 1/4*": [24, 28, 39, 39, 40, 48, 120, 130, 149, 438, 472, 492, 511, 516, 534, 656, 716, 817, 884, 995, 1102], "ζ = 1/2": [38, 38, 38, 41, 44, 52, 126, 140, 176, 425, 516, 517, 528, 530, 537, 696, 708, 826, 868, 992, 1136], "ζ = 3/4*": [31, 32, 35, 36, 47, 48, 119, 131, 148, 439, 491, 497, 500, 511, 543, 606, 709, 853, 883, 995, 1098], "ζ = 1": [17, 17, 34, 34, 39, 47, 113, 113, 127, 452, 452, 474, 474, 501, 501, 510, 714, 899, 958, 995, 995]}, "(ζ, ζ, 0)": {"ζ = 0": [0, 0, 0, 39, 39, 53, 113, 116, 121, 444, 467, 478, 478, 504, 511, 621, 722, 814, 908, 995, 1057], "ζ = 1/8*": [16, 19, 32, 38, 41, 50, 125, 126, 129, 448, 449, 483, 496, 498, 544, 635, 720, 815, 892, 995, 1085], "ζ = 1/4": [31, 32, 39, 43, 45, 49, 139, 152, 157, 422, 443, 460, 483, 544, 580, 655, 700, 815, 869, 997, 1136], "ζ = 3/8*": [38, 38, 42, 42, 48, 50, 153, 177, 180, 406, 410, 417, 485, 530, 602, 631, 679, 811, 854, 1000, 1175], "ζ = 1/2": [39, 40, 43, 44, 47, 50, 159, 187, 189, 383, 385, 406, 486, 495, 609, 611, 680, 809, 849, 1001, 1189]}, "(0, 0, ζ)": {"ζ = 0": [0, 0, 0, 39, 39, 53, 113, 113, 135, 444, 444, 478, 478, 504, 504, 511, 725, 908, 948, 995, 995], "ζ = 1/4*": [6, 6, 13, 38, 38, 53, 113, 113, 134, 445, 445, 477, 477, 503, 503, 511, 723, 906, 950, 995, 995], "ζ = 1/2": [11, 11, 25, 37, 37, 51, 113, 113, 131, 448, 448, 475, 475, 503, 503, 510, 720, 903, 954, 995, 995], "ζ = 3/4*": [16, 16, 34, 35, 35, 49, 113, 113, 128, 451, 451, 474, 474, 501, 501, 510, 716, 900, 957, 995, 995], "ζ = 1": [17, 17, 34, 34, 39, 47, 113, 113, 127, 452, 452, 474, 474, 501, 501, 510, 714, 899, 958, 995, 995]}}, "density_of_states": {"bin_width_cm-1": 100, "percent_of_modes": [29, 14, 0, 1, 16, 12, 7, 2, 9, 5, 1, 4]}, "mean_frequency_cm-1": 419, "mean_frequency_by_element_cm-1": {"Fr": 42, "Ca": 163, "H": 671}, "debye_temperature_of_the_mean_frequency_K": 803, "widest_gap_cm-1": 194, "branch_groups": [{"branches": 6, "range_cm-1": [0, 53], "kinetic_energy_percent": {"Fr": 99}}, {"branches": 3, "range_cm-1": [113, 189], "kinetic_energy_percent": {"Ca": 94}}, {"branches": 8, "range_cm-1": [383, 725], "kinetic_energy_percent": {"H": 99}}, {"branches": 2, "range_cm-1": [809, 958], "kinetic_energy_percent": {"H": 99}}, {"branches": 2, "range_cm-1": [992, 1189], "kinetic_energy_percent": {"H": 99}}], "zero_point_energy_meV_per_atom": 77.9, "vibrational_free_energy_meV_per_atom": {"50 K": 76, "100 K": 71, "200 K": 53, "298 K": 29, "600 K": -79, "1000 K": -275}, "vibrational_entropy_J_per_K_mol_atoms": {"50 K": 7.0, "100 K": 12.9, "200 K": 20.9, "298 K": 27.1, "600 K": 41.0, "1000 K": 52.7}, "isochoric_heat_capacity_J_per_K_mol_atoms": {"50 K": 7.3, "100 K": 9.8, "200 K": 13.8, "298 K": 17.2, "600 K": 22.0, "1000 K": 23.8}, "isochoric_specific_heat_at_298_K_J_per_g_K": 0.246, "mean_on_site_force_constant_N_per_m": {"Fr": 27, "Ca": 89, "H": 30}, "rms_displacement_along_one_axis_at_298_K_Å": {"Fr": 0.155, "Ca": 0.124, "H": 0.203}, "rms_displacement_along_one_axis_at_0_K_Å": {"Fr": 0.044, "Ca": 0.056, "H": 0.169}, "rms_displacement_by_axis_at_298_K_Å": {"Fr": {"c": 0.155, "perpendicular to c": 0.156}, "Ca": {"c": 0.133, "perpendicular to c": 0.12}, "H": {"c": 0.202, "perpendicular to c": 0.203}}}, "ground_state": {"method": "r²SCAN", "program": "dft", "energy_above_hull_meV_per_atom": 0, "magnetic_order": "none"}, "notes_on_the_results": {"notes": ["The zone's boundary is listed only where a wave doubles the cell. The softest mode there has 91% of its kinetic energy on Fr, and moves the atoms mostly perpendicular to c."]}, "run_times": {"this_property": ["r²SCAN single point, 25 runs: from 16 s (7 atoms, 128 k-points) to 89 s (14 atoms, 64 k-points) on 4 vCPUs (Intel Xeon), summing to 26 min.", "r²SCAN single point, 24 runs (28 atoms, 32 k-points): 25 to 61 s each on 16 vCPUs, summing to 16 min.", "r²SCAN DFPT permittivity and Born charges with their ground state (7 atoms, 75 k-points, 144-point k-mesh for the field's response in a reduced basis, 480-point k-mesh for the sum of the electric susceptibility): 4.7 min on 4 vCPUs (Intel Xeon).", "phonopy, phonon spectrum and thermal properties from given force constants (7 atoms): 3 s on 4 vCPUs (AMD EPYC).", "phonopy, phonon density of states from given force constants (7 atoms): 2 s on 4 vCPUs (AMD EPYC).", "phonopy, phonon dispersion from given force constants (7 atoms): 3 s on 4 vCPUs (AMD EPYC).", "Together these used 6.4 vCPU-hours."]}}